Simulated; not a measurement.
{"series": "Wet etching by H₃O⁺ (hydrolysis), with 3 further water molecules: Si(OH)₃ bound to N", "what_changes": "the group that leaves", "about": "These values are gathered from the members' own records, and the series may have further members that aren't given here. A pair of members is compared in the methods that have both. The methods disagree on it if two put it in opposite orders, each by more than any stated margin, and it's otherwise too close to tell if one is within that margin. Signs are counted likewise. A percentage is null where the mean size is within the margin. Agreement between methods doesn't show that they're right.", "quantities": [{"quantity": "the free-energy barrier at 25 °C, in kJ/mol, as the largest rise from the separate reactants, their complex or an intermediate", "methods_and_checks": ["Each cluster is a free molecule, whose name gives the bond that breaks after a dash, or as atoms 1 and 2 of its SMILES, and one step's rate isn't a film's etch rate. The functionals' values are def2-TZVPD single points by PySCF 2.15.1, in SMD water unless another continuum is named, on B3LYP-D4's structures, which a learned potential proposed, and with B3LYP-D4's vibrations. Any CCSD(T) is Psi4 1.11's DLPNO, with MP2's correction to the basis limit and ωB97M-V's solvation. The separate reactants are the cluster alone, and the etchant with its waters, each at 1 mol/L but for water, which is pure. Every method's barrier is along the path whose top is the lowest found by ωB97M-V, though it may start from a minimum beside that path, and every method's highest free energy is on that same path, which needn't be the lowest by the other methods. These calculations missed their check against measurements. ωB97M-V's barriers are 13 kJ/mol (17%) off on average for molecules in water, and order 49 of 53 clearly different pairs rightly, but its differences are about as far off as the measured ones are large. Against films' etch rates it's 27 kJ/mol (30%) off for Si, Ge and their compounds, and 44 (54%) too low for metals' oxides. It orders only 24 of 35 clear pairs of films rightly, and wrongly makes nitride faster than silica in dilute HF, and Ge slower than Si in H₂O₂.", "Water's own path also runs in such a bath, so a barrier above water's doesn't mean that this etchant slows the step.", {"for": ["Si(OH)₃–NHSiF₃", "Si(OH)₃–NHBH₂"], "about": "H₃O⁺ has to stay beside the bond, and one of its own few waters attacks, so its barrier is probably higher than in a bath. "}], "members": [{"member": "Si(OH)₃–NH₂", "note": "Associative.", "ωB97M-V": 29.0, "PBE0-D3(BJ)": 29.0, "r²SCAN-D4": 23.7, "LC-ωPBE-D3(BJ)": 31.0, "CCSD(T)": 32.7, "ωB97M-V in C-PCM": 29.2}, {"member": "Si(OH)₃–NHSiH₃", "note": "Associative.", "ωB97M-V": 42.5, "PBE0-D3(BJ)": 43.1, "r²SCAN-D4": 37.5, "LC-ωPBE-D3(BJ)": 47.5, "CCSD(T)": 48.2, "ωB97M-V in C-PCM": 43.0}, {"member": "Si(OH)₃–N(SiH₃)₂", "note": "Associative.", "ωB97M-V": 67.5, "PBE0-D3(BJ)": 74.0, "r²SCAN-D4": 71.9, "LC-ωPBE-D3(BJ)": 74.6, "CCSD(T)": 71.6, "ωB97M-V in C-PCM": 56.0}, {"member": "Si(OH)₃–NHSi(NH₂)₃", "note": "Associative.", "ωB97M-V": 52.7, "PBE0-D3(BJ)": 57.9, "r²SCAN-D4": 55.3, "LC-ωPBE-D3(BJ)": 53.8, "ωB97M-V in C-PCM": 53.7}, {"member": "Si(OH)₃–NHSi(OH)₃", "note": "Associative.", "ωB97M-V": 38.4, "PBE0-D3(BJ)": 41.7, "r²SCAN-D4": 37.2, "LC-ωPBE-D3(BJ)": 44.1, "ωB97M-V in C-PCM": 31.3}, {"member": "Si(OH)₃–NHSiF₃", "note": "Associative.", "PBE0-D3(BJ)": 82.1, "r²SCAN-D4": 77.6, "LC-ωPBE-D3(BJ)": 86.6, "ωB97M-V in C-PCM": 75.7}, {"member": "Si(OH)₃–NHSi(CH₃)₃", "note": "Associative. Its record lists a doubt.", "ωB97M-V": 40.4, "PBE0-D3(BJ)": 41.4, "r²SCAN-D4": 32.5, "LC-ωPBE-D3(BJ)": 41.5, "ωB97M-V in C-PCM": 42.4}, {"member": "Si(OH)₃–NHCH₃", "note": "Associative.", "ωB97M-V": 34.8, "PBE0-D3(BJ)": 38.5, "r²SCAN-D4": 31.0, "LC-ωPBE-D3(BJ)": 36.1, "CCSD(T)": 39.6, "ωB97M-V in C-PCM": 41.2}, {"member": "Si(OH)₃–N(CH₃)₂", "note": "Associative.", "ωB97M-V": 30.7, "PBE0-D3(BJ)": 32.5, "r²SCAN-D4": 25.5, "LC-ωPBE-D3(BJ)": 30.1, "ωB97M-V in C-PCM": 40.6}, {"member": "Si(OH)₃–N(CH₃)SiH₃", "note": "Associative.", "ωB97M-V": 32.2, "PBE0-D3(BJ)": 34.7, "r²SCAN-D4": 30.5, "LC-ωPBE-D3(BJ)": 36.2, "ωB97M-V in C-PCM": 30.4}, {"member": "Si(OH)₃–NHBH₂", "note": "Associative.", "PBE0-D3(BJ)": 95.5, "r²SCAN-D4": 92.6, "LC-ωPBE-D3(BJ)": 95.4, "CCSD(T)": 90.4, "ωB97M-V in C-PCM": 88.6}]}, {"quantity": "the path's highest free energy above the separate reactants at 25 °C, in kJ/mol", "methods_and_checks": ["Each cluster is a free molecule, whose name gives the bond that breaks after a dash, or as atoms 1 and 2 of its SMILES, and one step's rate isn't a film's etch rate. The functionals' values are def2-TZVPD single points by PySCF 2.15.1, in SMD water unless another continuum is named, on B3LYP-D4's structures, which a learned potential proposed, and with B3LYP-D4's vibrations. Any CCSD(T) is Psi4 1.11's DLPNO, with MP2's correction to the basis limit and ωB97M-V's solvation. The separate reactants are the cluster alone, and the etchant with its waters, each at 1 mol/L but for water, which is pure. Every method's barrier is along the path whose top is the lowest found by ωB97M-V, though it may start from a minimum beside that path, and every method's highest free energy is on that same path, which needn't be the lowest by the other methods. These calculations missed their check against measurements. ωB97M-V's barriers are 13 kJ/mol (17%) off on average for molecules in water, and order 49 of 53 clearly different pairs rightly, but its differences are about as far off as the measured ones are large. Against films' etch rates it's 27 kJ/mol (30%) off for Si, Ge and their compounds, and 44 (54%) too low for metals' oxides. It orders only 24 of 35 clear pairs of films rightly, and wrongly makes nitride faster than silica in dilute HF, and Ge slower than Si in H₂O₂.", "Water's own path also runs in such a bath, so a barrier above water's doesn't mean that this etchant slows the step.", {"for": ["Si(OH)₃–NHSiF₃", "Si(OH)₃–NHBH₂"], "about": "H₃O⁺ has to stay beside the bond, and one of its own few waters attacks, so its barrier is probably higher than in a bath. "}], "members": [{"member": "Si(OH)₃–NH₂", "ωB97M-V": 16.2, "PBE0-D3(BJ)": 14.7, "r²SCAN-D4": 7.6, "LC-ωPBE-D3(BJ)": 21.4, "CCSD(T)": 18.8, "ωB97M-V in C-PCM": 12.4}, {"member": "Si(OH)₃–NHSiH₃", "ωB97M-V": 42.5, "PBE0-D3(BJ)": 43.1, "r²SCAN-D4": 37.5, "LC-ωPBE-D3(BJ)": 47.5, "CCSD(T)": 48.2, "ωB97M-V in C-PCM": 43.0}, {"member": "Si(OH)₃–N(SiH₃)₂", "ωB97M-V": 67.5, "PBE0-D3(BJ)": 74.0, "r²SCAN-D4": 71.9, "LC-ωPBE-D3(BJ)": 74.6, "CCSD(T)": 71.6, "ωB97M-V in C-PCM": 56.0}, {"member": "Si(OH)₃–NHSi(NH₂)₃", "ωB97M-V": 29.8, "PBE0-D3(BJ)": 29.3, "r²SCAN-D4": 26.7, "LC-ωPBE-D3(BJ)": 32.0, "ωB97M-V in C-PCM": 22.2}, {"member": "Si(OH)₃–NHSi(OH)₃", "ωB97M-V": 38.4, "PBE0-D3(BJ)": 41.7, "r²SCAN-D4": 37.2, "LC-ωPBE-D3(BJ)": 44.1, "ωB97M-V in C-PCM": 31.3}, {"member": "Si(OH)₃–NHSiF₃", "PBE0-D3(BJ)": 82.1, "r²SCAN-D4": 77.6, "LC-ωPBE-D3(BJ)": 86.6, "ωB97M-V in C-PCM": 75.7}, {"member": "Si(OH)₃–NHSi(CH₃)₃", "ωB97M-V": 40.4, "PBE0-D3(BJ)": 36.9, "r²SCAN-D4": 30.6, "LC-ωPBE-D3(BJ)": 41.5, "ωB97M-V in C-PCM": 42.4}, {"member": "Si(OH)₃–NHCH₃", "ωB97M-V": 14.8, "PBE0-D3(BJ)": 15.4, "r²SCAN-D4": 6.4, "LC-ωPBE-D3(BJ)": 19.8, "CCSD(T)": 17.7, "ωB97M-V in C-PCM": 14.3}, {"member": "Si(OH)₃–N(CH₃)₂", "ωB97M-V": 4.4, "PBE0-D3(BJ)": 4.0, "r²SCAN-D4": -5.6, "LC-ωPBE-D3(BJ)": 7.0, "ωB97M-V in C-PCM": 6.6}, {"member": "Si(OH)₃–N(CH₃)SiH₃", "ωB97M-V": 32.2, "PBE0-D3(BJ)": 34.7, "r²SCAN-D4": 30.5, "LC-ωPBE-D3(BJ)": 36.2, "ωB97M-V in C-PCM": 30.4}, {"member": "Si(OH)₃–NHBH₂", "PBE0-D3(BJ)": 95.5, "r²SCAN-D4": 92.6, "LC-ωPBE-D3(BJ)": 95.4, "CCSD(T)": 90.4, "ωB97M-V in C-PCM": 88.6}]}]}